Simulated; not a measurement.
{"series": "Paramagnetic pairs with Sc on a site of Ga in wurtzite GaN, at the charge -1", "what_changes": "its partner (a small v is a vacancy)", "about": "These values are gathered from the members' own records, and the series may have further members that aren't given here. A pair of members is compared in the methods that have both. The methods disagree on it if two put it in opposite orders, each by more than any stated margin, and it's otherwise too close to tell if one is within that margin. Signs are counted likewise. A percentage is null where the mean size is within the margin. Agreement between methods doesn't show that they're right.", "quantities": [{"quantity": "the principal hyperfine coupling of ⁶⁹Ga, for the shell and along the axis where it's largest in HSE06, in MHz", "methods_and_checks": ["These are calculated by DFT in VASP, in HSE06, a dielectric-dependent PBE0, r²SCAN and PBEsol, all at HSE06's static structure, with no spin–orbit coupling. Even in the hybrids, a small isotropic part can be off by tens of per cent or more for that reason, as each record's tests on radicals show. Each cell has one k-point. For the same spin density a coupling goes as 1/S. Against measured couplings, HSE06's median error in size was 7% for nuclei other than transition-metal guests' own, which passed our check, and 39% for those, which missed it: d³ and d⁵ ions were too small, and the d⁷ and d⁸ ions of Co, Ni and Cu too large."], "members": [{"member": "Li_Ga, S = 1/2", "HSE06": -102.0, "DD-PBE0": -97.6, "r²SCAN": -101.0, "PBEsol": -74.8}, {"member": "Mn_Ga, S = 5/2", "HSE06": 11.0, "DD-PBE0": 11.8, "r²SCAN": 13.1, "PBEsol": 14.7}, {"member": "v_Ga, S = 1", "HSE06": -52.4, "DD-PBE0": -50.2, "r²SCAN": -52.7, "PBEsol": -43.4}, {"member": "v_N, S = 1", "note": "another state is close", "HSE06": 765.0, "DD-PBE0": 756.0, "r²SCAN": 789.0, "PBEsol": 727.0}], "agreement": {"margin": 1.0, "all methods": {"on_each_member's_sign": {"agree": 4, "disagree": 0}, "on_each_pair's_order": {"agree": 6, "disagree": 0}}, "DD-PBE0 against HSE06": {"on_each_member's_sign": {"agree": 4, "disagree": 0}, "on_each_pair's_order": {"agree": 6, "disagree": 0}, "mean_difference": -0.4, "mean_absolute_difference_as_percent_of_the_mean_size": 1.8, "mean_absolute_difference_in_changes_between_members_as_percent_of_their_mean_size": 1.6}, "r²SCAN against HSE06": {"on_each_member's_sign": {"agree": 4, "disagree": 0}, "on_each_pair's_order": {"agree": 6, "disagree": 0}, "mean_difference": 6.7, "mean_absolute_difference_as_percent_of_the_mean_size": 2.9, "mean_absolute_difference_in_changes_between_members_as_percent_of_their_mean_size": 2.8}, "PBEsol against HSE06": {"on_each_member's_sign": {"agree": 4, "disagree": 0}, "on_each_pair's_order": {"agree": 6, "disagree": 0}, "mean_difference": 0.475, "mean_absolute_difference_as_percent_of_the_mean_size": 8.4, "mean_absolute_difference_in_changes_between_members_as_percent_of_their_mean_size": 7.5}}}, {"quantity": "the principal hyperfine coupling of ¹⁴N, for the shell and along the axis where it's largest in HSE06, in MHz", "methods_and_checks": ["These are calculated by DFT in VASP, in HSE06, a dielectric-dependent PBE0, r²SCAN and PBEsol, all at HSE06's static structure, with no spin–orbit coupling. Even in the hybrids, a small isotropic part can be off by tens of per cent or more for that reason, as each record's tests on radicals show. Each cell has one k-point. For the same spin density a coupling goes as 1/S. Against measured couplings, HSE06's median error in size was 7% for nuclei other than transition-metal guests' own, which passed our check, and 39% for those, which missed it: d³ and d⁵ ions were too small, and the d⁷ and d⁸ ions of Co, Ni and Cu too large."], "members": [{"member": "Li_Ga, S = 1/2", "HSE06": 102.0, "DD-PBE0": 95.8, "r²SCAN": 115.0, "PBEsol": 64.1}, {"member": "Mn_Ga, S = 5/2", "HSE06": 1.87, "DD-PBE0": 1.98, "r²SCAN": 3.02, "PBEsol": 2.15}, {"member": "v_Ga, S = 1", "HSE06": 57.2, "DD-PBE0": 54.5, "r²SCAN": 66.8, "PBEsol": 42.0}, {"member": "v_N, S = 1", "note": "another state is close", "HSE06": 24.3, "DD-PBE0": 24.1, "r²SCAN": 25.7, "PBEsol": 23.3}], "agreement": {"margin": 1.0, "all methods": {"on_each_member's_sign": {"agree": 4, "disagree": 0}, "on_each_pair's_order": {"agree": 6, "disagree": 0}}, "DD-PBE0 against HSE06": {"on_each_member's_sign": {"agree": 4, "disagree": 0}, "on_each_pair's_order": {"agree": 6, "disagree": 0}, "mean_difference": -2.25, "mean_absolute_difference_as_percent_of_the_mean_size": 5.0, "mean_absolute_difference_in_changes_between_members_as_percent_of_their_mean_size": 6.4}, "r²SCAN against HSE06": {"on_each_member's_sign": {"agree": 4, "disagree": 0}, "on_each_pair's_order": {"agree": 6, "disagree": 0}, "mean_difference": 6.29, "mean_absolute_difference_as_percent_of_the_mean_size": 13.6, "mean_absolute_difference_in_changes_between_members_as_percent_of_their_mean_size": 13.1}, "PBEsol against HSE06": {"on_each_member's_sign": {"agree": 4, "disagree": 0}, "on_each_pair's_order": {"agree": 6, "disagree": 0}, "mean_difference": -13.5, "mean_absolute_difference_as_percent_of_the_mean_size": 29.3, "mean_absolute_difference_in_changes_between_members_as_percent_of_their_mean_size": 38.6}}}]}